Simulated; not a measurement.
{"subject": "Segregation of In to the (10-11)[1-210] symmetric tilt boundary of Ru (hcp)", "series": ["Guests at the (10-11)[1-210] symmetric tilt boundary of Ru (hcp), in which the guest changes", "In at the grain boundaries of Ru (hcp), in which the boundary changes", "In at the (10-11)[1-210] symmetric tilt boundary of hcp metals, in which the host changes"], "method": "Plane-wave PAW r²SCAN, at a cutoff of 450 eV, with no spin–orbit coupling, zero-point energy or entropy. The periodic cell has 140 sites and one guest for every 0.66 nm² of the boundary, 8.3 Å from its images. Its size is fixed, and its second boundary, whose atoms are held, is 14.4 Å away. The learned potential PET-MAD proposed forms at the boundary from 19 starts. r²SCAN relaxed 4 of those forms, mostly the likeliest to be lowest. The perfect crystal, in a cell of 96 sites, was searched likewise. The starts had the guest both on sites and in holes, and an atom that it replaces goes to the perfect crystal. A guest beside a vacancy wasn't tried, and a large one may lie lower there. Relaxations ran to 0.015 eV/Å, looser than the program's default, on 6 k-points with a Gaussian smearing of 0.25 eV. Each energy is a single point on 29 k-points, at a smearing of 0.15 eV, with a search for lower electronic states, extrapolated to no smearing. In those the program solves a few k-points and interpolates to the rest, which isn't its default, and the search's trials take a coarser mesh. The other cells' meshes are about as dense. The other methods are such single points on r²SCAN's lowest structures, scaled to their own volume of Ru: PBEsol (360 eV, lengths × 0.9954) and RPBE (360 eV, lengths × 1.0116). Neighbours are an element's atoms up to 1.25 times as far as its nearest. A segregation energy is a form's energy less that of the guest's lowest form in the perfect crystal, so a negative one means that the boundary binds it. Whether the guest would dissolve or precipitate isn't tested.", "known_errors": "In our tests on 14 cases in metals, twice the area moved the lowest segregation energy by 0.04 eV on average (6% of the mean size, and at most 0.20 eV), and the change in the work of separation by 0.05 eV on average (5% of the mean size, and at most 0.39 eV). Harder searches on other potentials found a form over 0.05 eV lower, in the bulk or at the boundary, in none of 40 random cases, and on the faces in 1 of 40.", "lab_check": "This sort missed its lab check, of segregation energies in metals. Differences between guests' enthalpies in one metal were off by 0.43 eV, or 139% of their measured size. The median of three of our higher-energy boundaries stood for a polycrystal. Ours is the lowest site's energy at 0 K, while a measurement is made hot, and averages over many sites.", "clean_boundary": {"method": "r²SCAN", "crystal": "hcp", "disorientation_deg": 57.59, "energy_J_m2": 0.591, "excess_volume_A": 0.06, "work_of_separation_J_m2": 5.73, "roomiest_hole_radius_A": 1.89, "roomiest_hole_radius_in_the_bulk_A": 1.89, "repeat_in_coincidence_cells": 1, "found_by": "A search of 1,969 trials on interatomic potentials, ranked by the learned PET-MAD, varied the grains' slide, the boundary's number of atoms and its repeat, at the crystal's composition. r²SCAN relaxed the lowest candidates, and this is the lowest of those that ended soundly, or the simplest that ties with it."}, "in_the_perfect_crystal": [{"form": "in place of Ru", "r²SCAN": {"site_without_the_guest": {"neighbours": "12 Ru at a mean 2.67 Å", "Voronoi_volume_A3": 13.5}, "guest_to_neighbours_A": {"Ru": [2.72, 2.72, 2.72, 2.72, 2.72, 2.72, 2.76, 2.76, 2.76, 2.76, 2.76, 2.77]}, "guest_Voronoi_volume_A3": 14.6, "largest_move_of_the_host_A": 0.08, "guest_Bader_charge_e": 0.59}}], "at_the_boundary": [{"form": "in place of Ru, on the plane (the roomiest site)", "such_places_per_nm2": 7.6, "r²SCAN": {"site_without_the_guest": {"neighbours": "13 Ru at a mean 2.75 Å", "Voronoi_volume_A3": 14.1}, "guest_to_neighbours_A": {"Ru": [2.67, 2.67, 2.68, 2.77, 2.78, 2.81, 2.81, 2.81, 2.81, 2.94, 2.94, 2.94, 2.94]}, "guest_Voronoi_volume_A3": 15.2, "largest_move_of_the_host_A": 0.09, "guest_Bader_charge_e": 0.6, "segregation_energy_eV": -0.34}}, {"form": "in place of Ru, 2.3 Å from the plane", "such_places_per_nm2": 15.21, "r²SCAN": {"site_without_the_guest": {"neighbours": "12 Ru at a mean 2.69 Å", "Voronoi_volume_A3": 13.7}, "guest_to_neighbours_A": {"Ru": [2.6, 2.68, 2.71, 2.71, 2.76, 2.76, 2.78, 2.78, 2.8, 2.8, 2.94, 2.94]}, "guest_Voronoi_volume_A3": 15.0, "largest_move_of_the_host_A": 0.11, "guest_Bader_charge_e": 0.58}}, {"form": "in place of Ru, 1.9 Å from the plane", "such_places_per_nm2": 15.21, "r²SCAN": {"site_without_the_guest": {"neighbours": "12 Ru at a mean 2.68 Å", "Voronoi_volume_A3": 13.6}, "guest_to_neighbours_A": {"Ru": [2.65, 2.69, 2.69, 2.74, 2.74, 2.77, 2.77, 2.77, 2.8, 2.8, 2.81, 2.81]}, "guest_Voronoi_volume_A3": 14.8, "largest_move_of_the_host_A": 0.15, "guest_Bader_charge_e": 0.57}}, {"form": "in place of Ru, on the plane (the tightest site)", "such_places_per_nm2": 7.6, "r²SCAN": {"site_without_the_guest": {"neighbours": "11 Ru at a mean 2.61 Å", "Voronoi_volume_A3": 13.0}, "guest_to_neighbours_A": {"Ru": [2.63, 2.63, 2.68, 2.69, 2.69, 2.69, 2.69, 2.71, 2.71, 2.74, 2.74]}, "guest_Voronoi_volume_A3": 14.2, "largest_move_of_the_host_A": 0.12, "guest_Bader_charge_e": 0.52}}], "lowest_form": {"segregation_energy_eV": {"r²SCAN": -0.34, "PBEsol": -0.35, "RPBE": -0.34}, "agreement": "The methods agree on the sign. In r²SCAN, PBEsol and RPBE the boundary binds the guest. They span 0.01 eV, or 3% of the largest."}, "cohesion": {"method": "The cell is parted at the weakest cut that was found for the clean boundary (others may be as weak) by 13 Å of vacuum, with a dipole correction, and relaxed. The change in the work of separation is the guest's energy on the faces less that in its lowest form at the boundary (Rice and Wang's measure), so a positive one strengthens it and a negative one embrittles it. This is ideal brittle parting, with no plasticity, and it matters only as far as the guest gathers there. r²SCAN relaxed 3 of the potential's forms on the faces.", "lab_check": "This sort passed its lab check, of the sign of a guest's effect on cohesion in metals. Most of those measurements are loose, and the size of the change is unchecked.", "with_the_guest_in_its_lowest_form_on_or_just_under_either_face": {"form": "in place of Ru, 0.5 Å beyond the outermost plane of a face", "r²SCAN": {"site_without_the_guest": {"neighbours": "8 Ru at a mean 2.63 Å"}, "guest_off_that_site_A": 0.56, "guest_to_neighbours_A": {"Ru": [2.75, 2.81, 2.81, 2.82, 2.82, 3.03, 3.03, 3.09]}, "largest_move_of_the_host_A": 0.1, "guest_Bader_charge_e": 0.37, "change_in_work_function_eV": -0.11, "segregation_energy_eV": -2.64}, "change_in_work_of_separation_eV_per_guest": {"r²SCAN": -2.29, "PBEsol": -2.38, "RPBE": -2.18}, "at_this_coverage": {"r²SCAN": {"J_m2": -0.56, "percent_of_the_clean_work": -9.7}}, "agreement": "The methods agree on the sign. In r²SCAN, PBEsol and RPBE it lowers the work of separation of the boundary. They span 0.20 eV, or 8% of the largest."}, "with_the_guest_left_where_that_cut_finds_it": {"form": "in place of Ru, 0.4 Å beyond the outermost plane of a face", "r²SCAN": {"site_without_the_guest": {"neighbours": "9 Ru at a mean 2.65 Å"}, "guest_off_that_site_A": 0.73, "guest_to_neighbours_A": {"Ru": [2.67, 2.76, 2.76, 2.82, 2.82, 3.06, 3.06, 3.27, 3.27]}, "largest_move_of_the_host_A": 0.12, "guest_Bader_charge_e": 0.4, "change_in_work_function_eV": -0.13, "segregation_energy_eV": -2.27}, "change_in_work_of_separation_eV_per_guest": {"r²SCAN": -1.93, "PBEsol": -1.99, "RPBE": -1.84}, "at_this_coverage": {"r²SCAN": {"J_m2": -0.47, "percent_of_the_clean_work": -8.2}}, "agreement": "The methods agree on the sign. In r²SCAN, PBEsol and RPBE it lowers the work of this parting, which isn't the easiest. They span 0.15 eV, or 8% of the largest."}}, "structure": {"about": "The lowest form at the boundary, relaxed in r²SCAN, in Å, from the guest outwards. The boundary is normal to z.", "cell": [[6.76, -4.863, 0.0], [6.76, 4.863, 0.0], [0.0, 0.0, 28.861]], "atoms": "In 0.00 0.00 0.00; Ru 1.36 -2.30 0.00; Ru -1.36 -2.30 0.00; Ru 0.00 2.68 0.00; Ru -2.77 -0.04 0.00; Ru 2.77 -0.04 0.00; Ru -1.37 1.48 -1.96; Ru 1.37 1.48 -1.96; Ru 1.37 1.48 1.96; Ru -1.37 1.48 1.96; Ru -1.36 -1.18 -2.32; Ru -1.36 -1.18 2.32; Ru 1.37 -1.18 2.32; Ru 1.37 -1.18 -2.32; Ru -2.69 2.57 0.00; Ru 2.69 2.57 0.00; Ru 0.00 -3.44 -1.90; Ru 0.00 -3.44 1.90; Ru 0.00 0.33 -3.99; Ru 0.00 0.33 3.99; Ru 0.00 3.70 -2.30; Ru 0.00 3.70 2.30; Ru 4.05 1.41 1.89; Ru 4.05 1.41 -1.89; Ru -4.05 1.41 1.89; Ru -4.05 1.41 -1.89; Ru -4.04 -1.14 -2.27; Ru -4.04 -1.14 2.27; Ru 4.05 -1.14 2.27; Ru 4.05 -1.14 -2.27; Ru -2.71 0.34 -4.00; Ru -2.71 0.34 4.00; Ru 2.71 0.34 -4.00; Ru 2.71 0.34 4.00; Ru 0.00 -2.29 -4.31; Ru 0.00 -2.29 4.31; Ru -1.35 2.58 -4.33; Ru -1.35 2.58 4.33; Ru 1.36 2.58 4.33; Ru 1.36 2.58 -4.33; Ru -5.38 -0.02 0.00; Ru 5.38 -0.02 0.00; Ru -2.70 -2.27 -4.31; Ru -2.70 -2.28 4.31; Ru 2.70 -2.28 4.31; Ru 2.70 -2.28 -4.31; Ru -1.35 -0.79 -6.03; Ru -1.35 -0.79 6.03; Ru 1.35 -0.79 -6.03; Ru 1.35 -0.79 6.03; Ru 0.00 1.44 -6.37; Ru 0.00 1.44 6.37; Ru -5.40 0.33 -3.99; Ru 5.40 0.33 -3.99; Ru 5.40 0.33 3.99; Ru -5.40 0.33 3.99; Ru -2.70 1.45 -6.38; Ru -2.70 1.45 6.38; Ru 2.71 1.45 6.38; Ru 2.71 1.45 -6.38; Ru 0.00 4.07 6.03; Ru 0.00 4.07 -6.03; Ru -4.05 -0.79 -6.03; Ru -4.05 -0.79 6.03; Ru 4.06 -0.80 6.03; Ru 4.06 -0.79 -6.03; Ru -1.35 -3.41 -6.38; Ru 1.36 -3.41 -6.38; Ru -1.35 -3.41 6.38; Ru 1.36 -3.41 6.38; Ru 0.00 -1.92 8.08; Ru 0.00 -1.92 -8.08; Ru -1.35 0.32 -8.43; Ru -1.35 0.32 8.43; Ru 1.35 0.32 -8.43; Ru 1.35 0.32 8.43; Ru -1.35 2.94 -8.08; Ru 1.35 2.94 -8.08; Ru -1.35 2.94 8.08; Ru 1.35 2.94 8.08; Ru -2.70 -1.92 -8.08; Ru -2.70 -1.92 8.08; Ru 2.71 -1.92 -8.08; Ru 2.71 -1.92 8.08; Ru -4.05 0.32 8.42; Ru -4.06 0.32 -8.42; Ru 4.06 0.32 -8.42; Ru 4.06 0.32 8.42; Ru 0.00 -4.54 -8.42; Ru 0.00 -4.54 8.42; Ru 0.00 1.81 -10.14; Ru 0.00 1.81 10.14; Ru 0.00 -0.81 -10.46; Ru 0.00 -0.81 10.46; Ru -2.70 1.81 -10.14; Ru -2.70 1.81 10.14; Ru 2.71 1.81 -10.14; Ru 2.71 1.81 10.14; Ru -1.35 -3.05 -10.14; Ru 1.35 -3.05 -10.14; Ru -1.35 -3.05 10.14; Ru 1.35 -3.05 10.14; Ru -2.70 -0.81 -10.46; Ru -2.70 -0.81 10.46; Ru 2.71 -0.81 -10.46; Ru 2.71 -0.81 10.46; Ru -5.41 -0.81 -10.46; Ru -5.41 -0.81 10.46; Ru 5.41 -0.81 -10.46; Ru 5.41 -0.81 10.46; Ru -1.35 0.68 -12.16; Ru 1.35 0.68 -12.16; Ru -1.35 0.68 12.16; Ru 1.35 0.68 12.16; Ru -1.35 -1.89 -12.55; Ru 1.36 -1.89 -12.55; Ru -1.35 -1.89 12.55; Ru 1.36 -1.89 12.55; Ru -4.05 0.68 -12.16; Ru -4.05 0.68 12.16; Ru 4.06 0.68 -12.16; Ru 4.06 0.68 12.16; Ru 0.00 -4.18 -12.16; Ru 0.00 -4.18 12.16; Ru 0.00 2.97 -12.55; Ru 0.00 2.97 12.55; Ru -4.05 -1.89 -12.55; Ru -4.05 -1.89 12.55; Ru 4.06 -1.89 -12.55; Ru 4.06 -1.89 12.55; Ru 0.00 -0.47 14.43; Ru -1.35 1.77 14.43; Ru 1.36 1.77 14.43; Ru -2.70 -0.47 14.43; Ru 2.71 -0.47 14.43; Ru 0.00 -3.09 14.43; Ru -4.05 1.77 14.43; Ru 4.06 1.77 14.43; Ru -5.40 -0.47 14.43; Ru 5.41 -0.47 14.43"}, "run_times": ["relaxations with the learned potential PET-MAD, which propose the guest's sites, 3 runs (96 to 140 atoms): 186 to 235 s each on 16 vCPUs (AMD EPYC).", "r²SCAN relaxation, 10 runs (96 to 140 atoms): 79 to 2,240 s each on 8 vCPUs (AMD EPYC, Intel Xeon).", "r²SCAN single point, with a search for lower electronic states, in the DFT code, 2 runs (96 atoms): 659 to 3,491 s each on 8 vCPUs (AMD EPYC, Intel Xeon).", "PBEsol stresses of the perfect crystal, for its lattice, in the DFT code (2 atoms): 13 s on 16 vCPUs (AMD EPYC).", "PBEsol single point, with a search for lower electronic states, in the DFT code, 2 runs (96 atoms): 295 to 396 s each on 8 vCPUs (AMD EPYC, Intel Xeon).", "RPBE stresses of the perfect crystal, for its lattice, in the DFT code (2 atoms): 13 s on 16 vCPUs (AMD EPYC).", "RPBE single point, with a search for lower electronic states, in the DFT code, 2 runs (96 atoms): 255 to 1,150 s each on 8 vCPUs (AMD EPYC, Intel Xeon).", "r²SCAN single point, with a search for lower electronic states, in the DFT code, 3 runs (140 atoms): 46 to 91 s each on one H100.", "r²SCAN single point, with a search for lower electronic states, in the DFT code, 4 runs (140 atoms): 1,077 to 1,413 s each on 16 vCPUs (AMD EPYC, Intel Xeon).", "PBEsol single point, with a search for lower electronic states, in the DFT code (140 atoms): 409 s on 16 vCPUs (Intel Xeon).", "PBEsol single point, with a search for lower electronic states, in the DFT code, 2 runs (140 atoms): 20 to 44 s each on one H200.", "RPBE single point, with a search for lower electronic states, in the DFT code (140 atoms): 1,468 s on 16 vCPUs (Intel Xeon).", "RPBE single point, with a search for lower electronic states, in the DFT code, 2 runs (140 atoms): 31 to 36 s each on one H200.", "r²SCAN relaxation, 5 runs (140 to 141 atoms): 16 to 18 s each on one H100.", "r²SCAN single point, with a search for lower electronic states, in the DFT code (140 atoms): 73 s on one H200.", "PBEsol single point, with a search for lower electronic states, in the DFT code, 2 runs (140 atoms): 37 to 40 s each on one H100.", "RPBE single point, with a search for lower electronic states, in the DFT code, 2 runs (140 atoms): 37 to 39 s each on one H100."]}